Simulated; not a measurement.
{"material": "Pmn2₁ Cu₂ZnSiS₄(010) on C2/c Nb₂O₅(001)", "family": "junctions of semiconductors and insulators", "design": {"substrate": "Nb2O5", "film": "Cu2ZnSiS4", "fit": 1}, "method": "One abrupt interface between two stoichiometric slabs in vacuum, at 0 K, with the film strained to the substrate. Indices are on the axes of each space group's standard setting. Each crystal was relaxed beforehand in r²SCAN+rVV10 in VASP. The learned potential PET-MAD ranked its faces and endings, and with D3 chose the arrangement, and but for magnetic metals and some other magnets set the film's thinning and inner displacements and each slab's far face, which DFT holds as they are. r²SCAN+rVV10 in our DFT code (PAW, 480 eV, dipole correction) relaxed up to 6 Å on each side of the interface, and the same atoms of each slab alone, for up to three pairs of endings. The values are those of the pair with the highest work of separation less the cost of its two cuts, which is the potential's less what the bare slabs gain in DFT. Band edges are those of the unstrained bulk crystals in HSE06, plus any spin–orbit shift from r²SCAN in VASP, lined up by the atoms' potentials in each slab's middle, and followed to the interface along any field there.", "check_against_measurements": {"summary": "The valence offsets were compared with published measurements on 103 pairs, whatever face was measured, and the conduction offsets on 40, many of them derived from measured gaps. They were 0.91 and 0.93 eV off (root mean square). Half of the valence offsets were within 0.38 eV, but 19 missed by over 1 eV, and the worst by 3.9 eV. Sorted afterwards, those with a face that is said to be made neutral by a partly filled plane, or with a warning of a field, did no better than predicting no change, and those with a gap of over 6 eV were about 1.2 eV off. The work and the dipole are unchecked. About a fifth of the library was added after this comparison: most of its magnets, ordered alloys and semimetals, every crystal of over 24 atoms, and those with Pr, Nd or a noble gas.", "properties": {"valence offset": {"bar": "missed, with a mean error in a change of 0.92 eV, against a bar of 0.35 and 1.76 for predicting no change", "least_change_taken_as_resolved": "0.95 eV"}, "conduction offset": {"bar": "missed, with a mean error in a change of 0.70 eV, against a bar of 0.35 and 1.42 for predicting no change", "least_change_taken_as_resolved": "0.95 eV"}}}, "known_limit": "Our DFT code often warns that a k-mesh, which is shifted off Γ, lacks the crystal's symmetry. For 107 bulk crystals with that warning, the HSE06 gaps were within 0.1 eV of VASP's. Its effect on the slabs is untested.", "warnings": ["Nothing tests how far the two crystals would react in time, or whether this interface could be grown. Other faces, endings or oxygen contents can give very different values."], "substrate": {"formula": "Nb2O5", "space_group": "C2/c", "lattice_lengths_A": [12.77, 4.868, 5.545], "face": "(001)", "cells_in_the_ending": 1, "outer_planes_before_relaxing": "O, O at 0.9 Å, Nb₂O at 1.5 Å, O at 2.2 Å", "on_the_relaxed_bare_face": "each element's outermost atom lies at a depth of 0.0 Å for O and 1.4 Å for Nb", "hse06_gap_eV": 4.11, "r2scan_rvv10_gap_without_spin_orbit_coupling_eV": 3.09, "spin_orbit_coupling_included": true, "bare_ionisation_energy_eV": 8.95, "bare_electron_affinity_eV": 4.84}, "film": {"formula": "Cu2ZnSiS4", "space_group": "Pmn2_1", "lattice_lengths_A": [7.283, 6.384, 6.099], "face": "(010)", "cells_in_the_ending": 1, "outer_planes_before_relaxing": "Cu₂S₂, ZnSiS₂ at 1.1 Å", "on_the_relaxed_bare_face": "each element's outermost atom lies at a depth of 0.0 Å for S, 0.6 Å for Cu, 1.0 Å for Si and 1.2 Å for Zn", "note": "The lattice lengths are the unstrained crystal's, and the bare levels the strained film's.", "hse06_gap_eV": 2.7, "r2scan_rvv10_gap_without_spin_orbit_coupling_eV": 1.81, "spin_orbit_coupling_included": true, "bare_ionisation_energy_eV": 5.79, "bare_electron_affinity_eV": 3.09}, "fit": "2 cells of Cu₂ZnSiS₄(010) on 3 of Nb₂O₅(001), with [101] along [1-30], in 93.2 Å² and 243 atoms; the film is strained by +4.7% and +0.3% in the plane and −1.7% along its normal", "values": {"valence_offset_eV": 3.0, "conduction_offset_eV": 1.59, "work_of_separation_J_per_m2": 0.52, "shortest_distance_across_A": 2.0, "interface_dipole_eV": -0.16, "alignment": "staggered (type II), with the lower conduction edge in Nb₂O₅ and the higher valence edge in Cu₂ZnSiS₄"}, "standard_errors": {}, "definitions": {"valence_offset_eV": "The film's valence edge less the substrate's.", "conduction_offset_eV": "The film's conduction edge less the substrate's.", "work_of_separation_J_per_m2": "The energy to part the interface into two relaxed slabs, with the film still strained.", "shortest_distance_across_A": "The shortest distance between an atom of the substrate and one of the film.", "interface_dipole_eV": "How far joining raises the film's levels against the substrate's, from where a common vacuum level puts them."}, "search": ["the learned potential PET-MAD, with D3's dispersion, relaxed 32 placings, and has a work of separation of 0.60 J/m² for this one", "Nb₂O₅ ends, before relaxing and in one cell of its face, in O, O at 0.9 Å, Nb₂O at 1.5 Å, O at 2.2 Å", "Cu₂ZnSiS₄ ends, before relaxing and in one cell of its face, in Cu₂S₂, ZnSiS₂ at 1.1 Å"], "other_endings": [], "bonding": "shortest distance across 2.00 Å (Cu–O, the film's atom first); contacts within 1.17 times their covalent radii and 0.7 Å of both atoms' shortest: Cu–O 3.2 per nm² at 2.00–2.12 Å, S–Nb 2.1 per nm² at 2.95–2.99 Å", "structure": {"cell_A": [[-7.302, -6.385, 0.0], [7.302, -6.385, 0.0], [0.0, 0.0, 51.2]], "symbols": "O O Nb O Nb O O O O Nb O Nb O O O O Nb O Nb O O O O Nb O Nb O O O O Nb O Nb O O O O Nb O Nb O O O O Nb O Nb O O O O Nb O Nb O O O O Nb O Nb O O O O Nb O Nb O O O O Nb O Nb O O O O Nb O Nb O O O O Nb O Nb O O O O Nb O Nb O O O O Nb O Nb O O O O Nb O Nb O O O O Nb O Nb O O O O Nb O Nb O O O O Nb O Nb O O O O Nb O Nb O O O O Nb O Nb O O S S Cu Cu S Si Zn S S Zn Si S Cu Cu S S S S Cu Cu S Si Zn S S Zn Si S Cu Cu S S S S Cu Cu S Si Zn S S Zn Si S Cu Cu S S S S Cu Cu S Si Zn S S Zn Si S Cu Cu S S S S Cu Cu S Si Zn S S Zn Si S Cu Cu S S S S Cu Cu S Si Zn S S Zn Si S Cu Cu S S", "substrate_atoms": 147, "positions_from_the_learned_potential_A": [[2.24, -6.06, 6.84], [-0.16, -4.96, 7.79], [1.3, -6.31, 8.24], [-1.6, -1.84, 8.0], [-1.21, -3.64, 8.59], [-2.79, -4.47, 9.14], [2.74, -6.97, 9.55], [-0.31, -3.38, 10.09], [0.32, -5.98, 10.5], [3.68, -7.03, 11.11], [4.37, -8.81, 11.08], [1.25, -4.25, 11.17], [-2.08, -5.22, 11.8], [-0.28, -1.33, 12.31], [0.28, -4.22, 12.67], [4.52, -6.73, 13.18], [-1.26, -1.36, 13.83], [-1.95, -3.14, 13.84], [-1.26, -4.93, 13.84], [2.08, -5.95, 14.49], [0.28, -2.07, 15.0], [-0.28, -4.94, 15.35], [5.22, -7.45, 15.86], [3.69, -8.47, 16.51], [-2.92, -3.86, 16.51], [1.26, -5.65, 16.52], [2.79, -6.67, 17.16], [-0.28, -2.79, 17.67], [0.28, -5.66, 18.03], [4.52, -8.17, 18.54], [-1.26, -2.8, 19.19], [-1.95, -4.58, 19.19], [-1.26, -6.37, 19.19], [-0.35, -1.0, 19.84], [0.27, -3.53, 20.35], [-0.28, -6.39, 20.73], [-2.09, -2.51, 21.24], [1.24, -3.47, 21.85], [1.93, -5.29, 21.96], [6.13, -7.06, 21.86], [0.35, -1.72, 22.51], [-0.28, -4.29, 23.07], [5.2, -7.09, 23.42], [-2.75, -3.24, 23.94], [-1.2, -4.04, 24.57], [-1.68, -5.93, 24.91], [3.76, -7.71, 24.69], [-0.13, -2.59, 25.19], [4.8, -7.93, 26.08], [-0.2, -12.45, 6.84], [4.71, -4.96, 7.79], [6.17, -6.31, 8.24], [-4.03, -8.23, 8.0], [3.66, -3.64, 8.59], [2.08, -4.47, 9.14], [0.31, -0.59, 9.55], [-2.74, -9.77, 10.09], [5.19, -5.98, 10.5], [-6.05, -7.03, 11.11], [1.93, -2.42, 11.08], [-1.18, -10.63, 11.17], [2.78, -5.22, 11.8], [-2.71, -7.72, 12.31], [-2.16, -10.6, 12.67], [-5.22, -6.73, 13.18], [-3.69, -7.75, 13.83], [2.92, -3.14, 13.84], [3.61, -4.93, 13.84], [-0.35, -12.33, 14.49], [-2.16, -8.46, 15.0], [4.59, -4.94, 15.35], [-4.52, -7.45, 15.86], [1.26, -2.08, 16.51], [1.95, -3.86, 16.51], [6.13, -5.65, 16.52], [-6.95, -6.67, 17.16], [-2.71, -9.18, 17.67], [5.14, -5.66, 18.03], [-5.22, -8.17, 18.54], [-3.69, -9.19, 19.19], [2.92, -4.58, 19.19], [3.61, -6.37, 19.19], [-2.79, -7.39, 19.84], [-2.13, -9.9, 20.32], [4.59, -6.39, 20.72], [2.78, -2.52, 21.22], [-1.17, -9.88, 21.82], [-0.47, -11.68, 21.89], [-3.6, -7.05, 21.86], [-2.09, -8.12, 22.54], [4.57, -4.31, 22.93], [-4.57, -7.07, 23.4], [2.07, -3.21, 23.86], [3.62, -4.04, 24.41], [3.26, -5.86, 24.97], [1.25, -1.28, 24.64], [-2.68, -9.04, 25.17], [-5.02, -7.8, 26.04], [-2.63, -6.06, 6.84], [-5.02, -4.96, 7.79], [-3.57, -6.31, 8.24], [0.84, -8.23, 8.0], [1.22, -10.02, 8.59], [-0.36, -10.86, 9.14], [-2.13, -6.97, 9.55], [2.13, -9.77, 10.09], [-4.55, -5.98, 10.5], [-1.18, -7.03, 11.11], [-0.5, -8.81, 11.08], [-3.62, -4.25, 11.17], [0.35, -11.6, 11.8], [2.15, -7.72, 12.31], [-4.59, -4.22, 12.67], [-0.35, -6.73, 13.18], [1.18, -7.75, 13.83], [0.49, -9.53, 13.84], [1.18, -11.31, 13.84], [-2.79, -5.95, 14.49], [2.71, -8.46, 15.0], [-5.14, -4.94, 15.35], [0.35, -7.45, 15.86], [-1.18, -8.47, 16.51], [-0.49, -10.25, 16.51], [-3.61, -5.65, 16.52], [-2.08, -6.67, 17.16], [2.16, -9.18, 17.67], [-4.59, -5.66, 18.03], [-0.35, -8.17, 18.54], [1.18, -9.19, 19.19], [0.49, -10.97, 19.19], [-6.13, -6.37, 19.19], [2.08, -7.39, 19.84], [2.7, -9.91, 20.39], [-5.14, -6.39, 20.72], [0.36, -8.89, 21.23], [-3.63, -3.46, 21.88], [-2.94, -5.28, 21.94], [1.27, -7.06, 21.88], [2.8, -8.09, 22.56], [2.19, -10.63, 23.17], [0.31, -7.13, 23.45], [-0.34, -9.66, 23.86], [1.2, -10.36, 24.61], [-6.6, -5.83, 24.91], [-1.21, -7.76, 24.6], [2.26, -8.85, 25.23], [-0.32, -8.16, 26.06], [-1.56, -7.52, 44.35], [2.29, -7.52, 44.36], [-1.51, -5.4, 43.73], [2.24, -5.4, 43.73], [-3.28, -4.05, 43.45], [-3.29, -8.24, 43.32], [0.36, -8.24, 43.2], [0.37, -4.3, 43.15], [-3.29, -7.53, 41.29], [-3.29, -5.13, 41.32], [0.36, -5.09, 41.15], [0.36, -7.26, 41.06], [-1.47, -1.99, 40.18], [2.19, -2.0, 40.18], [-1.38, -4.3, 40.15], [2.11, -4.3, 40.15], [-1.56, -7.49, 38.05], [2.28, -7.49, 38.05], [-1.44, -5.17, 38.0], [2.19, -5.17, 38.01], [-3.28, -4.06, 37.11], [-3.29, -8.27, 37.02], [0.37, -8.29, 36.91], [0.37, -4.31, 36.89], [-3.28, -7.5, 35.03], [-3.28, -5.1, 35.01], [0.36, -5.08, 34.89], [0.37, -7.25, 34.81], [-1.46, -1.98, 33.91], [2.2, -1.98, 33.91], [-1.37, -4.29, 33.87], [2.09, -4.3, 33.87], [-1.56, -7.48, 31.79], [2.29, -7.48, 31.81], [-1.48, -5.16, 31.71], [2.18, -5.16, 31.72], [-3.3, -4.07, 30.77], [-3.27, -8.27, 30.73], [0.37, -8.3, 30.68], [0.35, -4.28, 30.63], [-3.2, -7.51, 28.72], [-3.28, -5.1, 28.63], [0.4, -5.0, 28.6], [0.41, -7.16, 28.66], [-1.51, -1.97, 27.76], [2.19, -2.01, 27.92], [-1.35, -4.25, 27.57], [2.1, -4.25, 27.58], [5.74, -7.52, 44.35], [-5.02, -7.52, 44.36], [5.8, -5.4, 43.73], [-5.06, -5.4, 43.73], [4.02, -4.05, 43.45], [4.01, -8.24, 43.32], [0.36, -1.86, 43.2], [0.37, -10.68, 43.15], [4.01, -7.53, 41.29], [4.02, -5.13, 41.32], [0.36, -11.48, 41.15], [0.36, -0.87, 41.06], [-1.47, -8.38, 40.18], [2.19, -8.38, 40.18], [-1.38, -10.68, 40.15], [2.11, -10.69, 40.15], [5.74, -7.49, 38.05], [-5.02, -7.49, 38.05], [5.86, -5.17, 38.0], [-5.11, -5.17, 38.01], [4.02, -4.06, 37.11], [4.01, -8.27, 37.02], [0.37, -1.9, 36.91], [0.37, -10.69, 36.89], [4.02, -7.5, 35.03], [4.02, -5.1, 35.01], [0.36, -11.47, 34.89], [0.37, -0.87, 34.81], [-1.46, -8.36, 33.91], [2.2, -8.37, 33.91], [-1.37, -10.68, 33.87], [2.09, -10.68, 33.87], [5.74, -7.48, 31.77], [-5.0, -7.48, 31.76], [5.85, -5.17, 31.72], [-5.1, -5.18, 31.72], [4.02, -4.05, 30.84], [4.0, -8.27, 30.76], [0.37, -1.91, 30.62], [0.37, -10.7, 30.61], [3.94, -7.48, 28.8], [3.98, -5.08, 28.71], [0.29, -11.48, 28.59], [0.31, -0.88, 28.54], [-1.3, -8.47, 27.83], [2.08, -8.52, 27.93], [-1.41, -10.74, 27.57], [2.02, -10.73, 27.52]], "relaxed_positions_A": [[2.24, -6.06, 6.84], [-0.16, -4.96, 7.79], [1.3, -6.31, 8.24], [-1.6, -1.84, 8.0], [-1.21, -3.64, 8.59], [-2.79, -4.47, 9.14], [2.74, -6.97, 9.55], [-0.31, -3.38, 10.09], [0.32, -5.98, 10.5], [3.68, -7.03, 11.11], [4.37, -8.81, 11.08], [1.25, -4.25, 11.17], [-2.08, -5.22, 11.8], [-0.28, -1.33, 12.31], [0.28, -4.22, 12.67], [4.52, -6.73, 13.18], [-1.26, -1.36, 13.83], [-1.95, -3.14, 13.84], [-1.26, -4.93, 13.84], [2.08, -5.95, 14.49], [0.28, -2.07, 15.0], [-0.28, -4.94, 15.35], [5.22, -7.45, 15.86], [3.69, -8.47, 16.51], [-2.92, -3.86, 16.51], [1.26, -5.65, 16.52], [2.79, -6.67, 17.16], [-0.28, -2.79, 17.67], [0.28, -5.66, 18.03], [4.52, -8.17, 18.54], [-1.26, -2.8, 19.19], [-1.95, -4.58, 19.19], [-1.26, -6.37, 19.19], [-0.35, -1.0, 19.84], [0.26, -3.53, 20.35], [-0.27, -6.38, 20.71], [-2.1, -2.51, 21.23], [1.24, -3.49, 21.86], [1.95, -5.3, 21.93], [6.15, -7.08, 21.86], [0.35, -1.72, 22.49], [-0.26, -4.3, 23.08], [5.21, -7.08, 23.41], [-2.73, -3.24, 23.92], [-1.19, -4.05, 24.59], [-1.66, -5.94, 24.89], [3.77, -7.71, 24.7], [-0.12, -2.59, 25.17], [4.81, -7.94, 26.08], [-0.2, -12.45, 6.84], [4.71, -4.96, 7.79], [6.17, -6.31, 8.24], [-4.03, -8.23, 8.0], [3.66, -3.64, 8.59], [2.08, -4.47, 9.14], [0.31, -0.59, 9.55], [-2.74, -9.77, 10.09], [5.19, -5.98, 10.5], [-6.05, -7.03, 11.11], [1.93, -2.42, 11.08], [-1.18, -10.63, 11.17], [2.78, -5.22, 11.8], [-2.71, -7.72, 12.31], [-2.16, -10.6, 12.67], [-5.22, -6.73, 13.18], [-3.69, -7.75, 13.83], [2.92, -3.14, 13.84], [3.61, -4.93, 13.84], [-0.35, -12.33, 14.49], [-2.16, -8.46, 15.0], [4.59, -4.94, 15.35], [-4.52, -7.45, 15.86], [1.26, -2.08, 16.51], [1.95, -3.86, 16.51], [6.13, -5.65, 16.52], [-6.95, -6.67, 17.16], [-2.71, -9.18, 17.67], [5.14, -5.66, 18.03], [-5.22, -8.17, 18.54], [-3.69, -9.19, 19.19], [2.92, -4.58, 19.19], [3.61, -6.37, 19.19], [-2.79, -7.39, 19.84], [-2.14, -9.89, 20.32], [4.59, -6.38, 20.7], [2.78, -2.51, 21.21], [-1.16, -9.9, 21.83], [-0.46, -11.69, 21.85], [-3.59, -7.07, 21.87], [-2.09, -8.12, 22.52], [4.58, -4.31, 22.93], [-4.58, -7.07, 23.38], [2.08, -3.21, 23.84], [3.63, -4.05, 24.42], [3.26, -5.86, 24.96], [1.25, -1.28, 24.65], [-2.68, -9.04, 25.16], [-5.01, -7.8, 26.03], [-2.63, -6.06, 6.84], [-5.02, -4.96, 7.79], [-3.57, -6.31, 8.24], [0.84, -8.23, 8.0], [1.22, -10.02, 8.59], [-0.36, -10.86, 9.14], [-2.13, -6.97, 9.55], [2.13, -9.77, 10.09], [-4.55, -5.98, 10.5], [-1.18, -7.03, 11.11], [-0.5, -8.81, 11.08], [-3.62, -4.25, 11.17], [0.35, -11.6, 11.8], [2.15, -7.72, 12.31], [-4.59, -4.22, 12.67], [-0.35, -6.73, 13.18], [1.18, -7.75, 13.83], [0.49, -9.53, 13.84], [1.18, -11.31, 13.84], [-2.79, -5.95, 14.49], [2.71, -8.46, 15.0], [-5.14, -4.94, 15.35], [0.35, -7.45, 15.86], [-1.18, -8.47, 16.51], [-0.49, -10.25, 16.51], [-3.61, -5.65, 16.52], [-2.08, -6.67, 17.16], [2.16, -9.18, 17.67], [-4.59, -5.66, 18.03], [-0.35, -8.17, 18.54], [1.18, -9.19, 19.19], [0.49, -10.97, 19.19], [-6.13, -6.37, 19.19], [2.08, -7.39, 19.84], [2.69, -9.91, 20.4], [-5.14, -6.38, 20.7], [0.36, -8.88, 21.21], [-3.63, -3.48, 21.9], [-2.93, -5.29, 21.91], [1.28, -7.08, 21.89], [2.8, -8.08, 22.53], [2.2, -10.63, 23.19], [0.31, -7.13, 23.42], [-0.34, -9.66, 23.82], [1.19, -10.35, 24.64], [-6.61, -5.83, 24.88], [-1.22, -7.78, 24.62], [2.27, -8.84, 25.19], [-0.26, -8.22, 26.03], [-1.57, -7.51, 44.35], [2.28, -7.51, 44.35], [-1.52, -5.39, 43.73], [2.24, -5.39, 43.72], [-3.29, -4.04, 43.45], [-3.3, -8.23, 43.32], [0.35, -8.23, 43.2], [0.36, -4.29, 43.15], [-3.3, -7.52, 41.28], [-3.3, -5.12, 41.31], [0.35, -5.09, 41.15], [0.35, -7.25, 41.06], [-1.48, -1.98, 40.18], [2.18, -1.99, 40.18], [-1.39, -4.29, 40.14], [2.1, -4.29, 40.15], [-1.57, -7.48, 38.04], [2.27, -7.48, 38.05], [-1.45, -5.16, 38.0], [2.18, -5.16, 38.0], [-3.29, -4.05, 37.1], [-3.3, -8.26, 37.02], [0.36, -8.28, 36.9], [0.37, -4.3, 36.89], [-3.29, -7.49, 35.02], [-3.29, -5.09, 35.01], [0.35, -5.08, 34.89], [0.36, -7.25, 34.81], [-1.47, -1.97, 33.9], [2.19, -1.98, 33.91], [-1.38, -4.29, 33.86], [2.08, -4.29, 33.87], [-1.56, -7.47, 31.78], [2.27, -7.47, 31.81], [-1.49, -5.16, 31.72], [2.16, -5.16, 31.72], [-3.31, -4.05, 30.77], [-3.28, -8.25, 30.73], [0.36, -8.3, 30.67], [0.34, -4.28, 30.61], [-3.21, -7.48, 28.72], [-3.29, -5.08, 28.64], [0.39, -5.0, 28.59], [0.39, -7.16, 28.63], [-1.51, -1.99, 27.78], [2.18, -2.02, 27.93], [-1.36, -4.24, 27.53], [2.11, -4.25, 27.57], [5.73, -7.51, 44.35], [-5.03, -7.51, 44.35], [5.79, -5.39, 43.73], [-5.07, -5.39, 43.72], [4.01, -4.04, 43.45], [4.0, -8.23, 43.32], [0.35, -1.85, 43.2], [0.36, -10.68, 43.15], [4.0, -7.52, 41.28], [4.01, -5.12, 41.31], [0.35, -11.47, 41.15], [0.35, -0.87, 41.06], [-1.48, -8.37, 40.18], [2.18, -8.37, 40.18], [-1.39, -10.68, 40.14], [2.1, -10.68, 40.15], [5.73, -7.48, 38.04], [-5.03, -7.48, 38.05], [5.85, -5.16, 38.0], [-5.12, -5.16, 38.0], [4.01, -4.05, 37.1], [4.0, -8.26, 37.02], [0.36, -1.9, 36.9], [0.37, -10.68, 36.89], [4.01, -7.49, 35.02], [4.01, -5.09, 35.01], [0.35, -11.46, 34.89], [0.36, -0.86, 34.81], [-1.47, -8.35, 33.9], [2.19, -8.36, 33.91], [-1.38, -10.67, 33.86], [2.08, -10.68, 33.87], [5.74, -7.48, 31.78], [-5.02, -7.47, 31.75], [5.84, -5.17, 31.72], [-5.11, -5.17, 31.72], [4.01, -4.03, 30.84], [3.99, -8.26, 30.78], [0.36, -1.9, 30.62], [0.37, -10.7, 30.6], [3.95, -7.46, 28.81], [3.97, -5.07, 28.74], [0.28, -11.46, 28.58], [0.3, -0.86, 28.53], [-1.33, -8.48, 27.84], [2.11, -8.52, 28.01], [-1.43, -10.74, 27.55], [2.01, -10.7, 27.49]], "largest_force_eV_per_A": 0.054}, "run_times": ["structure search with the learned potential PET-MAD and D3 (243 atoms): 716 s on 16 vCPUs (AMD EPYC).", "r²SCAN+rVV10 potentials and edges of a bulk crystal in our DFT code, 2 runs (14 to 16 atoms): 8 to 27 s each on 16 vCPUs (AMD EPYC, Intel Xeon).", "HSE06 band edges of a bulk crystal in our DFT code, 2 runs (14 to 16 atoms): 15 to 19 s each on 16 vCPUs (AMD EPYC, Intel Xeon).", "r²SCAN+rVV10 relaxation of a slab in our DFT code, 3 runs (96 to 243 atoms): 75 to 524 s each on 16 vCPUs (AMD EPYC, Intel Xeon).", "r²SCAN+rVV10 single point of a slab in our DFT code, 3 runs (96 to 243 atoms): 34 to 252 s each on 16 vCPUs (AMD EPYC, Intel Xeon)."]}